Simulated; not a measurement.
{"series": "Local modes of Mg_Si–O_i in 4H-SiC, by charge", "what_changes": "the charge", "about": "These values are gathered from the members' own records, and the series may have further members that aren't given here. A pair of members is compared in the methods that have both. The methods disagree on it if two put it in opposite orders, each by more than any stated margin, and it's otherwise too close to tell if one is within that margin. Signs are counted likewise. A percentage is null where the mean size is within the margin. Agreement between methods doesn't show that they're right.", "quantities": [{"quantity": "the harmonic wavenumber of the highest local vibrational mode of the defect's light atoms and their neighbours, in cm⁻¹", "methods_and_checks": ["Plane-wave PAW DFT in VASP, by finite displacements, in cells of 64 to 224 sites. Each method relaxes the defect itself, on one fixed lattice. A mode counts as local only outside the host's phonon bands, so a defect with none may still vibrate faster than one whose mode lies in a gap between them. Another method's value is for the mode that is highest in r²SCAN, though it may not be that method's own highest. It's r²SCAN's value times their ratio, which may be from a smaller cell or fewer k-points. A small v is a vacancy. For modes of heavier atoms, r²SCAN passed a check against 45 measured lines in semiconductors, with none in an oxide. It found no mode for one. Its harmonic values of the rest were 2.0% off on average and 9% at worst, and its changes between defects in one host were 8% off, with the right sign in 269 of the 270 that were over 3%. HSE06 was about 2% off, and PBEsol and RPBE 3 to 4% too low."], "members": [{"member": "-2", "note": "In r²SCAN it lies 30% above the host's phonon bands. The light atom with the largest share is O (64%), which is nearest to C at 1.42 Å and Si at 1.60 Å. It probably has at least one mode outside the host's bands that wasn't calculated, and so isn't listed.", "r²SCAN": 1242.0, "HSE06": 1289.0, "PBEsol": 1221.0, "RPBE": 1208.0}, {"member": "-1", "note": "In r²SCAN it lies 35% above the host's phonon bands. The light atom with the largest share is O (48%), which is nearest to C at 1.36 Å and Si at 1.63 Å.", "r²SCAN": 1286.0, "HSE06": 1336.0, "PBEsol": 1269.0, "RPBE": 1255.0}, {"member": "0", "note": "In r²SCAN it lies 37% above the host's phonon bands. The light atom with the largest share is O (43%), which is nearest to C at 1.32 Å and Si at 1.67 Å.", "r²SCAN": 1311.0, "HSE06": 1391.0, "PBEsol": 1295.0, "RPBE": 1280.0}, {"member": "+1", "note": "In r²SCAN it lies 31% above the host's phonon bands. The light atom with the largest share is O (40%), which is nearest to C at 1.33 Å and Si at 1.68 Å.", "r²SCAN": 1256.0, "HSE06": 1361.0, "PBEsol": 1280.0, "RPBE": 1263.0}], "agreement": {"margin": 10.0, "all methods": {"on_each_member's_sign": {"agree": 4, "disagree": 0}, "on_each_pair's_order": {"agree": 5, "disagree": 1}}, "HSE06 against r²SCAN": {"on_each_member's_sign": {"agree": 4, "disagree": 0}, "on_each_pair's_order": {"agree": 5, "disagree": 1}, "mean_difference": 70.5, "mean_absolute_difference_as_percent_of_the_mean_size": 5.5, "mean_absolute_difference_in_changes_between_members_as_percent_of_their_mean_size": 86.1}, "PBEsol against r²SCAN": {"on_each_member's_sign": {"agree": 4, "disagree": 0}, "on_each_pair's_order": {"agree": 5, "disagree": 1}, "mean_difference": -7.5, "mean_absolute_difference_as_percent_of_the_mean_size": 1.5, "mean_absolute_difference_in_changes_between_members_as_percent_of_their_mean_size": 57.4}, "RPBE against r²SCAN": {"on_each_member's_sign": {"agree": 4, "disagree": 0}, "on_each_pair's_order": {"agree": 5, "disagree": 0, "too_close_to_tell": 1}, "mean_difference": -22.2, "mean_absolute_difference_as_percent_of_the_mean_size": 2.0, "mean_absolute_difference_in_changes_between_members_as_percent_of_their_mean_size": 51.9}}}]}